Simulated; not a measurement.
{"formula": "La2LuSi2", "space_group": "P4/mbm", "property": "plasma frequency and Fermi velocity", "method": {"name": "r²SCAN", "program": "The DFT code and BoltzTraP2 26.3.1", "known_error": "In our tests on 28 metals, its plasma frequencies missed the measured ones by 13% in the median and were mostly too high, most of all in the magnets Fe and FeSn, at 1.7 and 2.6 times the measured."}, "notes": ["BoltzTraP2 interpolated the bands from 210 irreducible k-points. The sums over the Fermi surface are at 300 K, without spin–orbit coupling. The plasma frequency is Drude's, unscreened. All electrons are taken to have one mean free path λ, which isn't calculated. Correlations that make electrons heavier are left out."], "structure": {"cell": {"a": 7.589, "c": 4.573}, "sites": [["La", "4g", 0.1772, 0.6772, 0], ["Lu", "2b", 0, 0, 0.5], ["Si", "4h", 0.3851, 0.8851, 0.5]], "relaxed_in": "r²SCAN", "starting_structure": "a guess, made by putting other elements into a known structure and scaling its cell"}, "values": {"plasma_frequency_eV": 2.37, "rms_fermi_velocity_1e5_m_per_s": 2.83, "resistivity_times_mean_free_path_1e-16_ohm_m2": 26.6, "lowest_plasma_frequency_eV": 2.35, "highest_plasma_frequency_eV": 2.41, "resistivity_times_mean_free_path_along_best_axis_1e-16_ohm_m2": 25.7, "resistivity_times_mean_free_path_along_worst_axis_1e-16_ohm_m2": 27.1}, "ground_state": {"method": "r²SCAN", "program": "dft", "energy_above_hull_meV_per_atom": 0, "magnetic_order": "none"}, "notes_on_the_results": {"notes": ["The plasma frequency is 2.35 eV in the ab plane and 2.41 along c, with a root mean square of 2.37. On their own k-mesh, these sums have 0.71 states per eV and atom at the Fermi level.", "The resistivity times λ is 27.1 × 10⁻¹⁶ Ω m² in the ab plane and 25.7 along c, with a harmonic mean of 26.6."]}, "run_times": {"this_property": ["r²SCAN single point with band energies (10 atoms, 160 k-points, bands at 40 k-points): 22 s on 4 vCPUs (Intel Xeon).", "r²SCAN single point with band energies, 4 runs (10 atoms, 160 k-points): from 8 s (bands at 210 k-points) to 24 s (bands at 320 k-points) on 16 vCPUs, summing to 61 s.", "BoltzTraP2, band interpolation and Boltzmann transport, 3 runs (10 atoms, 7 bands): from 2 s (210 irreducible k-points) to 4 s (90 irreducible k-points) on 4 vCPUs, summing to 9 s.", "Together these used 18 vCPU-minutes."]}}